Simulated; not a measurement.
{"material": "P-3m1 HfS₂(0001) on P6₃mc ZnS(10-10) [4H polytype]", "family": "junctions of semiconductors and insulators", "design": {"substrate": "ZnS P6_3mc", "film": "HfS2", "fit": 1}, "method": "One abrupt interface between two stoichiometric slabs in vacuum, at 0 K, with the film strained to the substrate. Indices are on the axes of each space group's standard setting. Each crystal was relaxed beforehand in r²SCAN+rVV10 in VASP. The learned potential PET-MAD ranked its faces and endings, and with D3 chose the arrangement, and but for magnetic metals and some other magnets set the film's thinning and inner displacements and each slab's far face, which DFT holds as they are. r²SCAN+rVV10 in our DFT code (PAW, 480 eV, dipole correction) relaxed up to 6 Å on each side of the interface, and the same atoms of each slab alone, for up to three pairs of endings. The values are those of the pair with the highest work of separation less the cost of its two cuts, which is the potential's less what the bare slabs gain in DFT. Band edges are those of the unstrained bulk crystals in HSE06, plus any spin–orbit shift from r²SCAN in VASP, lined up by the atoms' potentials in each slab's middle, and followed to the interface along any field there.", "check_against_measurements": {"summary": "The valence offsets were compared with published measurements on 103 pairs, whatever face was measured, and the conduction offsets on 40, many of them derived from measured gaps. They were 0.91 and 0.93 eV off (root mean square). Half of the valence offsets were within 0.38 eV, but 19 missed by over 1 eV, and the worst by 3.9 eV. Sorted afterwards, those with a face that is said to be made neutral by a partly filled plane, or with a warning of a field, did no better than predicting no change, and those with a gap of over 6 eV were about 1.2 eV off. The work and the dipole are unchecked. About a fifth of the library was added after this comparison: most of its magnets, ordered alloys and semimetals, every crystal of over 24 atoms, and those with Pr, Nd or a noble gas.", "properties": {"valence offset": {"bar": "missed, with a mean error in a change of 0.92 eV, against a bar of 0.35 and 1.76 for predicting no change", "least_change_taken_as_resolved": "0.95 eV"}, "conduction offset": {"bar": "missed, with a mean error in a change of 0.70 eV, against a bar of 0.35 and 1.42 for predicting no change", "least_change_taken_as_resolved": "0.95 eV"}}}, "warnings": ["Nothing tests how far the two crystals would react in time, or whether this interface could be grown. Other faces, endings or oxygen contents can give very different values."], "substrate": {"formula": "ZnS", "space_group": "P6_3mc", "lattice_lengths_A": [3.796, 3.796, 12.425], "face": "(10-10)", "cells_in_the_ending": 1, "outer_planes_before_relaxing": "ZnS, Zn₂S₂ at 1.1 Å, ZnS at 2.2 Å", "on_the_relaxed_bare_face": "each element's outermost atom lies at a depth of 0.0 Å for S and 0.7 Å for Zn", "hse06_gap_eV": 3.44, "r2scan_rvv10_gap_without_spin_orbit_coupling_eV": 2.73, "spin_orbit_coupling_included": true, "bare_ionisation_energy_eV": 6.83, "bare_electron_affinity_eV": 3.39}, "film": {"formula": "HfS2", "space_group": "P-3m1", "lattice_lengths_A": [3.63, 3.63, 5.885], "face": "(0001)", "cells_in_the_ending": 1, "outer_planes_before_relaxing": "S, Hf at 1.4 Å, S at 2.9 Å", "on_the_relaxed_bare_face": "each element's outermost atom lies at a depth of 0.0 Å for S and 1.4 Å for Hf", "note": "The lattice lengths are the unstrained crystal's, and the bare levels the strained film's.", "hse06_gap_eV": 1.85, "r2scan_rvv10_gap_without_spin_orbit_coupling_eV": 1.33, "spin_orbit_coupling_included": true, "bare_ionisation_energy_eV": 6.89, "bare_electron_affinity_eV": 5.04}, "fit": "4 cells of HfS₂(0001) on 1 of ZnS(10-10), with [11-20] along [1-210], in 47.2 Å² and 96 atoms; the film is strained by +4.6% and −1.2% in the plane and −0.8% along its normal", "values": {"valence_offset_eV": -0.72, "conduction_offset_eV": -2.31, "work_of_separation_J_per_m2": 0.29, "shortest_distance_across_A": 2.61, "interface_dipole_eV": -0.66, "alignment": "staggered (type II), with the lower conduction edge in HfS₂ and the higher valence edge in ZnS"}, "standard_errors": {}, "definitions": {"valence_offset_eV": "The film's valence edge less the substrate's.", "conduction_offset_eV": "The film's conduction edge less the substrate's.", "work_of_separation_J_per_m2": "The energy to part the interface into two relaxed slabs, with the film still strained.", "shortest_distance_across_A": "The shortest distance between an atom of the substrate and one of the film.", "interface_dipole_eV": "How far joining raises the film's levels against the substrate's, from where a common vacuum level puts them."}, "search": ["the learned potential PET-MAD, with D3's dispersion, relaxed 32 placings, and has a work of separation of 0.37 J/m² for this one", "ZnS ends, before relaxing and in one cell of its face, in ZnS, Zn₂S₂ at 1.1 Å, ZnS at 2.2 Å", "HfS₂ ends, before relaxing and in one cell of its face, in S, Hf at 1.4 Å, S at 2.9 Å", "this ZnS is the 4H polytype, with four planes of anions to a repeat"], "other_endings": [], "bonding": "shortest distance across 2.61 Å (S–Zn, the film's atom first); contacts within 1.17 times their covalent radii and 0.7 Å of both atoms' shortest: S–Zn 2.1 per nm² at 2.61 Å", "structure": {"cell_A": [[3.796, 0.0, 0.0], [0.0, 12.425, 0.0], [0.0, 0.0, 56.0]], "symbols": "Zn S Zn Zn S S Zn S Zn S Zn Zn S S Zn S Zn S Zn Zn S S Zn S Zn S Zn Zn S S Zn S Zn S Zn Zn S S Zn S Zn S Zn Zn S S Zn S S Hf S S Hf S S Hf S S Hf S S Hf S S Hf S S Hf S S Hf S S Hf S S Hf S S Hf S S Hf S S Hf S S Hf S S Hf S S Hf S", "substrate_atoms": 48, "positions_from_the_learned_potential_A": [[3.8, 2.66, 7.99], [3.79, 0.62, 7.31], [1.89, 12.23, 8.37], [1.89, 6.01, 9.11], [1.9, 9.95, 8.44], [1.9, 3.84, 8.54], [3.79, 9.54, 9.58], [3.79, 7.03, 9.69], [1.9, 2.98, 10.82], [1.9, 0.69, 10.69], [3.79, 12.41, 11.84], [0.0, 6.2, 11.9], [3.8, 10.08, 11.86], [3.8, 3.87, 11.83], [1.9, 9.32, 12.94], [1.9, 6.99, 12.94], [0.0, 3.11, 14.04], [0.0, 0.78, 14.04], [1.9, 12.42, 15.13], [1.9, 6.21, 15.13], [1.9, 10.1, 15.13], [1.9, 3.89, 15.13], [3.8, 9.32, 16.23], [3.8, 6.99, 16.23], [1.9, 3.11, 17.33], [1.9, 0.78, 17.33], [0.0, 12.42, 18.42], [0.0, 6.21, 18.42], [0.0, 10.1, 18.42], [0.0, 3.89, 18.42], [1.9, 9.32, 19.52], [1.9, 6.99, 19.52], [0.0, 3.11, 20.61], [0.0, 0.78, 20.61], [1.9, 12.41, 21.69], [1.9, 6.17, 21.7], [1.9, 10.09, 21.73], [1.9, 3.85, 21.7], [0.0, 9.24, 22.81], [0.0, 6.94, 22.74], [1.9, 3.26, 23.99], [1.9, 0.8, 23.91], [3.79, 12.24, 24.6], [0.0, 6.05, 24.96], [0.0, 10.05, 25.06], [0.0, 3.77, 25.1], [1.9, 9.04, 25.94], [1.9, 6.84, 25.94], [1.89, 1.68, 48.69], [3.79, 2.68, 47.29], [3.79, 0.59, 45.88], [1.89, 1.58, 42.86], [3.79, 2.59, 41.46], [3.79, 0.49, 40.05], [1.89, 1.58, 37.02], [3.79, 2.59, 35.61], [3.79, 0.49, 34.21], [1.9, 1.45, 31.09], [3.79, 2.5, 29.7], [0.0, 0.4, 28.23], [3.79, 11.0, 48.69], [1.89, 12.0, 47.29], [1.89, 9.9, 45.88], [3.79, 10.9, 42.86], [1.89, 11.91, 41.46], [1.89, 9.81, 40.05], [3.79, 10.9, 37.02], [1.89, 11.91, 35.61], [1.89, 9.81, 34.21], [0.0, 10.86, 31.11], [1.9, 11.83, 29.68], [1.9, 9.63, 28.36], [1.89, 7.89, 48.69], [3.79, 8.89, 47.29], [3.79, 6.8, 45.88], [1.89, 7.79, 42.86], [3.79, 8.8, 41.46], [3.79, 6.71, 40.05], [1.89, 7.79, 37.02], [3.79, 8.8, 35.61], [3.79, 6.71, 34.21], [1.9, 7.72, 31.29], [0.01, 8.64, 29.89], [0.0, 6.58, 28.56], [3.79, 4.78, 48.69], [1.89, 5.79, 47.29], [1.89, 3.69, 45.88], [3.79, 4.69, 42.86], [1.89, 5.7, 41.46], [1.89, 3.6, 40.05], [3.79, 4.69, 37.02], [1.89, 5.7, 35.61], [1.89, 3.6, 34.21], [0.0, 4.49, 31.26], [1.9, 5.56, 29.92], [1.9, 3.57, 28.37]], "relaxed_positions_A": [[3.8, 2.66, 7.99], [3.79, 0.62, 7.31], [1.89, 12.23, 8.37], [1.89, 6.01, 9.11], [1.9, 9.95, 8.44], [1.9, 3.84, 8.54], [3.79, 9.54, 9.58], [3.79, 7.03, 9.69], [1.9, 2.98, 10.82], [1.9, 0.69, 10.69], [3.79, 12.41, 11.84], [0.0, 6.2, 11.9], [3.8, 10.08, 11.86], [3.8, 3.87, 11.83], [1.9, 9.32, 12.94], [1.9, 6.99, 12.94], [0.0, 3.11, 14.04], [0.0, 0.78, 14.04], [1.9, 12.42, 15.13], [1.9, 6.21, 15.13], [1.9, 10.1, 15.13], [1.9, 3.89, 15.13], [3.8, 9.32, 16.23], [3.8, 6.99, 16.23], [1.9, 3.11, 17.33], [1.9, 0.78, 17.33], [0.0, 12.42, 18.42], [0.0, 6.21, 18.42], [0.0, 10.1, 18.42], [0.0, 3.89, 18.42], [1.9, 9.32, 19.52], [1.9, 6.99, 19.52], [0.0, 3.11, 20.61], [0.0, 0.78, 20.61], [1.9, 12.42, 21.68], [1.9, 6.17, 21.69], [1.9, 10.09, 21.74], [1.9, 3.85, 21.7], [0.0, 9.22, 22.78], [0.0, 6.94, 22.76], [1.9, 3.27, 23.99], [1.9, 0.8, 23.91], [3.8, 12.25, 24.58], [0.0, 6.02, 24.96], [0.0, 10.05, 25.05], [0.0, 3.74, 25.12], [1.9, 9.02, 25.85], [1.9, 6.83, 25.96], [1.9, 1.68, 48.72], [3.79, 2.68, 47.31], [3.79, 0.59, 45.91], [1.9, 1.58, 42.89], [3.8, 2.59, 41.48], [3.8, 0.5, 40.08], [1.9, 1.58, 37.05], [3.8, 2.59, 35.64], [3.8, 0.5, 34.24], [1.9, 1.46, 31.12], [3.8, 2.51, 29.71], [0.0, 0.39, 28.27], [3.8, 11.0, 48.72], [1.9, 12.0, 47.31], [1.9, 9.91, 45.91], [3.8, 10.9, 42.89], [1.9, 11.91, 41.48], [1.9, 9.82, 40.08], [3.8, 10.9, 37.05], [1.9, 11.91, 35.64], [1.9, 9.82, 34.24], [0.0, 10.85, 31.15], [1.9, 11.82, 29.72], [1.9, 9.64, 28.39], [1.9, 7.89, 48.72], [3.79, 8.9, 47.31], [3.79, 6.8, 45.91], [1.9, 7.8, 42.89], [3.8, 8.81, 41.48], [3.8, 6.71, 40.08], [1.9, 7.8, 37.05], [3.8, 8.81, 35.64], [3.8, 6.71, 34.24], [1.9, 7.72, 31.31], [0.0, 8.65, 29.9], [0.0, 6.59, 28.55], [3.8, 4.79, 48.72], [1.9, 5.79, 47.31], [1.9, 3.69, 45.91], [3.8, 4.69, 42.89], [1.9, 5.7, 41.48], [1.9, 3.6, 40.08], [3.8, 4.69, 37.05], [1.9, 5.7, 35.64], [1.9, 3.6, 34.24], [0.0, 4.5, 31.27], [1.9, 5.58, 29.9], [1.9, 3.56, 28.37]], "largest_force_eV_per_A": 0.014}, "run_times": ["structure search with the learned potential PET-MAD and D3 (96 atoms): 175 s on 16 vCPUs (AMD EPYC).", "r²SCAN+rVV10 potentials and edges of a bulk crystal in our DFT code, 2 runs (3 to 8 atoms): 5 to 7 s each on 16 vCPUs (AMD EPYC).", "HSE06 band edges of a bulk crystal in our DFT code, 2 runs (3 to 8 atoms): 8 to 20 s each on 16 vCPUs (AMD EPYC, Intel Xeon).", "r²SCAN+rVV10 relaxation of a slab in our DFT code, 3 runs (48 to 96 atoms): 33 to 181 s each on 16 vCPUs (AMD EPYC, Intel Xeon).", "r²SCAN+rVV10 single point of a slab in our DFT code, 3 runs (48 to 96 atoms): 22 to 88 s each on 16 vCPUs (AMD EPYC)."]}